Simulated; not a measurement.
{"series": "Reactions of InCl3 in the gas: exchange at In–Cl", "what_changes": "the other molecule", "about": "These values are gathered from the members' own records, and the series may have further members that aren't given here. A pair of members is compared in the methods that have both. The methods disagree on it if two put it in opposite orders, each by more than any stated margin, and it's otherwise too close to tell if one is within that margin. Signs are counted likewise. A percentage is null where the mean size is within the margin. Agreement between methods doesn't show that they're right.", "quantities": [{"quantity": "the reaction's enthalpy at 298 K, in kJ/mol", "methods_and_checks": ["Single points in def2-TZVPD in PySCF, on ωB97X-D3(BJ) structures (or in a few cases ωB97X-V's) that the learned potential OrbMol-v2 proposed, with harmonic thermal terms. Each is one reaction of free molecules in the gas, which was listed by rule, and the pair may react faster in another way. Against measurements on small molecules, ωB97M-V missed three of our five marks. Its reaction enthalpies are off by 7 kJ/mol on average (8%) in 27 cases with no transition metal, which passed, and by 20 (24%) in 14 with one, which missed. Its 16 rates of abstraction are off threefold on average, which passed. Its 12 other rates are off twentyfold, and their changes between like cases by 106%, which missed. The worst are its only two of transition metals: Ti(NMe2)4 with NH3 is ten million times too slow, for no known reason, and Fe(CO)4 with H2, which changes spin, 20,000 times too fast. Its 20 activation energies are off by 7 kJ/mol (42%), which missed. In that order CCSD(T), which lacks that Ti case, is off by 6%, 16%, elevenfold, eightfold and 21%. Four more cases have no calculated rate. Nearly all the rates are of silanes and germanes, and none is of Mo, W, Ru, Rh or Ir, nor of an exchange between centres, a silylation, an addition to an oxo or a transfer of O."], "members": [{"member": "InCl3 + (CH3)2NNH2 → In(CH3N(CH3)NH)Cl2 + HCl", "note": "Its own record has doubts.", "ωB97M-V": 81.6, "PW6B95-D3(BJ)": 78.7, "PBE0-D3(BJ)": 78.1, "r²SCAN-D4": 72.0}, {"member": "InCl3 + (CH3)3CNH2 → In((CH3)3CNH)Cl2 + HCl", "note": "Its own record has doubts.", "ωB97M-V": 81.5, "PW6B95-D3(BJ)": 83.9, "PBE0-D3(BJ)": 83.1, "r²SCAN-D4": 82.6}, {"member": "InCl3 + Al(C2H5)3 → In(C2H5)Cl2 + Al(C2H5)2Cl", "note": "Its own record has doubts.", "ωB97M-V": -79.0, "PW6B95-D3(BJ)": -80.3, "PBE0-D3(BJ)": -80.0, "r²SCAN-D4": -82.0}, {"member": "InCl3 + Al(CH3)3 → In(CH3)Cl2 + Al(CH3)2Cl", "ωB97M-V": -72.4, "PW6B95-D3(BJ)": -72.3, "PBE0-D3(BJ)": -72.4, "r²SCAN-D4": -73.5}, {"member": "InCl3 + Al(N(CH3)2)3 → In(N(CH3)2)Cl2 + Al(N(CH3)2)2Cl", "note": "Its own record has doubts.", "ωB97M-V": 5.9, "PW6B95-D3(BJ)": 7.8, "PBE0-D3(BJ)": 4.5, "r²SCAN-D4": 4.6}, {"member": "InCl3 + AlH(CH3)2 → InHCl2 + Al(CH3)2Cl", "ωB97M-V": -86.4, "PW6B95-D3(BJ)": -83.6, "PBE0-D3(BJ)": -85.1, "r²SCAN-D4": -87.9}, {"member": "InCl3 + AlH3 → InHCl2 + AlH2Cl", "note": "Its own record has doubts.", "ωB97M-V": -77.1, "PW6B95-D3(BJ)": -74.6, "PBE0-D3(BJ)": -75.6, "r²SCAN-D4": -78.8}, {"member": "InCl3 + AlI3 → InCl2I + AlClI2", "note": "Its own record has doubts.", "ωB97M-V": -41.2, "PW6B95-D3(BJ)": -40.5, "PBE0-D3(BJ)": -39.0, "r²SCAN-D4": -42.0}, {"member": "InCl3 + BBr3 → InBrCl2 + BBr2Cl", "note": "Its own record has doubts.", "ωB97M-V": -30.4, "PW6B95-D3(BJ)": -30.7, "PBE0-D3(BJ)": -30.3, "r²SCAN-D4": -30.0}, {"member": "InCl3 + BH3 → InHCl2 + BH2Cl", "ωB97M-V": -12.8, "PW6B95-D3(BJ)": -12.9, "PBE0-D3(BJ)": -15.4, "r²SCAN-D4": -14.8}, {"member": "InCl3 + CH3C(O)OH → In(CH3C(O)O)Cl2 + HCl", "note": "Its own record has doubts.", "ωB97M-V": -10.0, "PW6B95-D3(BJ)": -5.5, "PBE0-D3(BJ)": -2.6, "r²SCAN-D4": -12.2}, {"member": "InCl3 + CH3CH(CH3)OH → In(CH3CH(CH3)O)Cl2 + HCl", "ωB97M-V": 73.1, "PW6B95-D3(BJ)": 74.0, "PBE0-D3(BJ)": 76.0, "r²SCAN-D4": 69.6}, {"member": "InCl3 + CH3CH2OH → In(CH3CH2O)Cl2 + HCl", "ωB97M-V": 76.4, "PW6B95-D3(BJ)": 78.2, "PBE0-D3(BJ)": 79.3, "r²SCAN-D4": 72.5}, {"member": "InCl3 + CH3OH → In(CH3O)Cl2 + HCl", "ωB97M-V": 80.9, "PW6B95-D3(BJ)": 83.1, "PBE0-D3(BJ)": 84.2, "r²SCAN-D4": 77.5}, {"member": "InCl3 + CH3SH → In(CH3S)Cl2 + HCl", "ωB97M-V": 19.1, "PW6B95-D3(BJ)": 17.1, "PBE0-D3(BJ)": 14.8, "r²SCAN-D4": 16.2}, {"member": "InCl3 + Ga(CH3)3 → In(CH3)Cl2 + Ga(CH3)2Cl", "ωB97M-V": -49.9, "PW6B95-D3(BJ)": -51.5, "PBE0-D3(BJ)": -51.5, "r²SCAN-D4": -52.1}, {"member": "InCl3 + GeH4 → InHCl2 + GeH3Cl", "ωB97M-V": 20.5, "PW6B95-D3(BJ)": 22.3, "PBE0-D3(BJ)": 21.2, "r²SCAN-D4": 23.2}, {"member": "InCl3 + H2O2 → In(OOH)Cl2 + HCl", "ωB97M-V": 79.8, "PW6B95-D3(BJ)": 82.8, "PBE0-D3(BJ)": 87.2, "r²SCAN-D4": 73.6}, {"member": "InCl3 + HBr → InBrCl2 + HCl", "note": "Its own record has doubts.", "ωB97M-V": -18.3, "PW6B95-D3(BJ)": -19.6, "PBE0-D3(BJ)": -20.0, "r²SCAN-D4": -18.3}, {"member": "InCl3 + HCOOH → In(HCOO)Cl2 + HCl", "note": "Its own record has doubts.", "ωB97M-V": -3.8, "PW6B95-D3(BJ)": 0.5, "PBE0-D3(BJ)": 3.5, "r²SCAN-D4": -6.3}, {"member": "InCl3 + HI → InCl2I + HCl", "note": "Its own record has doubts.", "ωB97M-V": -29.1, "PW6B95-D3(BJ)": -32.5, "PBE0-D3(BJ)": -33.4, "r²SCAN-D4": -30.2}, {"member": "InCl3 + HN(CH3)2 → In(N(CH3)2)Cl2 + HCl", "note": "Its own record has doubts.", "ωB97M-V": 86.6, "PW6B95-D3(BJ)": 89.9, "PBE0-D3(BJ)": 88.2, "r²SCAN-D4": 87.2}, {"member": "InCl3 + In(CH3)3 → In(CH3)Cl2 + In(CH3)2Cl", "note": "Its own record has doubts.", "ωB97M-V": -61.5, "PW6B95-D3(BJ)": -64.1, "PBE0-D3(BJ)": -64.0, "r²SCAN-D4": -66.4}, {"member": "InCl3 + N2H4 → In(NH2NH)Cl2 + HCl", "note": "Its own record has doubts.", "ωB97M-V": 90.7, "PW6B95-D3(BJ)": 94.7, "PBE0-D3(BJ)": 92.9, "r²SCAN-D4": 91.6}, {"member": "InCl3 + PH3 → In(PH2)Cl2 + HCl", "ωB97M-V": 37.6, "PW6B95-D3(BJ)": 35.0, "PBE0-D3(BJ)": 30.5, "r²SCAN-D4": 34.8}, {"member": "InCl3 + Si(CH3)3(N(CH3)2) → In(N(CH3)2)Cl2 + SiCl(CH3)3", "note": "Its own record has doubts.", "ωB97M-V": 31.5, "PW6B95-D3(BJ)": 30.9, "PBE0-D3(BJ)": 29.2, "r²SCAN-D4": 28.2}, {"member": "InCl3 + Si2Cl6 → In(SiCl3)Cl2 + SiCl4", "ωB97M-V": -25.9, "PW6B95-D3(BJ)": -22.5, "PBE0-D3(BJ)": -19.7, "r²SCAN-D4": -22.3}, {"member": "InCl3 + Si2H6 → In(SiH3)Cl2 + SiH3Cl", "ωB97M-V": -38.8, "PW6B95-D3(BJ)": -35.6, "PBE0-D3(BJ)": -32.9, "r²SCAN-D4": -33.7}, {"member": "InCl3 + Si2H6 → InHCl2 + SiH3SiH2Cl", "ωB97M-V": 0.2, "PW6B95-D3(BJ)": 3.5, "PBE0-D3(BJ)": 1.8, "r²SCAN-D4": 2.7}, {"member": "InCl3 + SiF4 → InCl2F + SiClF3", "note": "Its own record has doubts.", "ωB97M-V": 108.3, "PW6B95-D3(BJ)": 110.6, "PBE0-D3(BJ)": 108.6, "r²SCAN-D4": 107.5}, {"member": "InCl3 + SiH(CH3)3 → InHCl2 + SiCl(CH3)3", "ωB97M-V": -29.9, "PW6B95-D3(BJ)": -24.7, "PBE0-D3(BJ)": -27.6, "r²SCAN-D4": -27.9}, {"member": "InCl3 + SiH2Cl2 → In(SiHCl2)Cl2 + HCl", "ωB97M-V": 68.6, "PW6B95-D3(BJ)": 64.2, "PBE0-D3(BJ)": 58.5, "r²SCAN-D4": 65.9}, {"member": "InCl3 + SiH2Cl2 → InHCl2 + SiHCl3", "ωB97M-V": -8.8, "PW6B95-D3(BJ)": -4.8, "PBE0-D3(BJ)": -6.9, "r²SCAN-D4": -8.0}, {"member": "InCl3 + SiH2I2 → InCl2I + SiH2ClI", "ωB97M-V": -44.7, "PW6B95-D3(BJ)": -44.5, "PBE0-D3(BJ)": -42.6, "r²SCAN-D4": -44.3}, {"member": "InCl3 + SiH3N(CH3)2 → In(N(CH3)2)Cl2 + SiH3Cl", "ωB97M-V": 47.0, "PW6B95-D3(BJ)": 47.7, "PBE0-D3(BJ)": 46.1, "r²SCAN-D4": 44.9}, {"member": "InCl3 + SiH4 → In(SiH3)Cl2 + HCl", "ωB97M-V": 54.0, "PW6B95-D3(BJ)": 51.3, "PBE0-D3(BJ)": 45.0, "r²SCAN-D4": 51.8}, {"member": "InCl3 + SiHCl3 → In(SiCl3)Cl2 + HCl", "ωB97M-V": 69.2, "PW6B95-D3(BJ)": 64.6, "PBE0-D3(BJ)": 59.3, "r²SCAN-D4": 67.1}, {"member": "InCl3 + Zn(C2H5)2 → In(C2H5)Cl2 + Zn(C2H5)Cl", "ωB97M-V": -66.4, "PW6B95-D3(BJ)": -68.0, "PBE0-D3(BJ)": -68.2, "r²SCAN-D4": -67.3}], "agreement": {"margin": 4.0, "all methods": {"on_each_member's_sign": {"agree": 35, "disagree": 0, "too_close_to_tell": 3}, "on_each_pair's_order": {"agree": 661, "disagree": 2, "too_close_to_tell": 40}}, "PW6B95-D3(BJ) against ωB97M-V": {"on_each_member's_sign": {"agree": 36, "disagree": 0, "too_close_to_tell": 2}, "on_each_pair's_order": {"agree": 673, "disagree": 0, "too_close_to_tell": 30}, "mean_difference": 0.697, "mean_absolute_difference_as_percent_of_the_mean_size": 4.8, "mean_absolute_difference_in_changes_between_members_as_percent_of_their_mean_size": 4.6}, "PBE0-D3(BJ) against ωB97M-V": {"on_each_member's_sign": {"agree": 35, "disagree": 0, "too_close_to_tell": 3}, "on_each_pair's_order": {"agree": 667, "disagree": 0, "too_close_to_tell": 36}, "mean_difference": -0.0342, "mean_absolute_difference_as_percent_of_the_mean_size": 6.7, "mean_absolute_difference_in_changes_between_members_as_percent_of_their_mean_size": 7.2}, "r²SCAN-D4 against ωB97M-V": {"on_each_member's_sign": {"agree": 36, "disagree": 0, "too_close_to_tell": 2}, "on_each_pair's_order": {"agree": 669, "disagree": 0, "too_close_to_tell": 34}, "mean_difference": -1.33, "mean_absolute_difference_as_percent_of_the_mean_size": 4.8, "mean_absolute_difference_in_changes_between_members_as_percent_of_their_mean_size": 4.4}}}, {"quantity": "the enthalpy of the fastest path's highest saddle over the free reactants at 298 K, in kJ/mol", "methods_and_checks": ["Single points in def2-TZVPD in PySCF, on ωB97X-D3(BJ) structures (or in a few cases ωB97X-V's) that the learned potential OrbMol-v2 proposed, with harmonic thermal terms. Each is one reaction of free molecules in the gas, which was listed by rule, and the pair may react faster in another way. Against measurements on small molecules, ωB97M-V missed three of our five marks. Its reaction enthalpies are off by 7 kJ/mol on average (8%) in 27 cases with no transition metal, which passed, and by 20 (24%) in 14 with one, which missed. Its 16 rates of abstraction are off threefold on average, which passed. Its 12 other rates are off twentyfold, and their changes between like cases by 106%, which missed. The worst are its only two of transition metals: Ti(NMe2)4 with NH3 is ten million times too slow, for no known reason, and Fe(CO)4 with H2, which changes spin, 20,000 times too fast. Its 20 activation energies are off by 7 kJ/mol (42%), which missed. In that order CCSD(T), which lacks that Ti case, is off by 6%, 16%, elevenfold, eightfold and 21%. Four more cases have no calculated rate. Nearly all the rates are of silanes and germanes, and none is of Mo, W, Ru, Rh or Ir, nor of an exchange between centres, a silylation, an addition to an oxo or a transfer of O."], "members": [{"member": "InCl3 + Al(C2H5)3 → In(C2H5)Cl2 + Al(C2H5)2Cl", "note": "Its own record has doubts.", "ωB97M-V": -122.5, "PW6B95-D3(BJ)": -122.5, "PBE0-D3(BJ)": -120.6, "r²SCAN-D4": -120.7}, {"member": "InCl3 + BBr3 → InBrCl2 + BBr2Cl", "note": "Its own record has doubts.", "ωB97M-V": -23.1, "PW6B95-D3(BJ)": -20.4, "PBE0-D3(BJ)": -23.7, "r²SCAN-D4": -21.6}, {"member": "InCl3 + CH3C(O)OH → In(CH3C(O)O)Cl2 + HCl", "note": "Its own record has doubts.", "ωB97M-V": -12.3, "PW6B95-D3(BJ)": -5.3, "PBE0-D3(BJ)": -8.3, "r²SCAN-D4": -20.0}, {"member": "InCl3 + CH3SH → In(CH3S)Cl2 + HCl", "ωB97M-V": -4.2, "PW6B95-D3(BJ)": -7.6, "PBE0-D3(BJ)": -20.8, "r²SCAN-D4": -25.2}, {"member": "InCl3 + GeH4 → InHCl2 + GeH3Cl", "ωB97M-V": 81.4, "PW6B95-D3(BJ)": 78.0, "PBE0-D3(BJ)": 73.1, "r²SCAN-D4": 73.6}, {"member": "InCl3 + HBr → InBrCl2 + HCl", "note": "Its own record has doubts.", "ωB97M-V": -16.0, "PW6B95-D3(BJ)": -19.8, "PBE0-D3(BJ)": -31.4, "r²SCAN-D4": -37.6}, {"member": "InCl3 + HCOOH → In(HCOO)Cl2 + HCl", "note": "Its own record has doubts.", "ωB97M-V": -9.1, "PW6B95-D3(BJ)": -2.3, "PBE0-D3(BJ)": -4.7, "r²SCAN-D4": -16.1}, {"member": "InCl3 + HI → InCl2I + HCl", "note": "Its own record has doubts.", "ωB97M-V": -11.3, "PW6B95-D3(BJ)": -18.9, "PBE0-D3(BJ)": -30.0, "r²SCAN-D4": -34.7}, {"member": "InCl3 + PH3 → In(PH2)Cl2 + HCl", "ωB97M-V": 60.0, "PW6B95-D3(BJ)": 53.5, "PBE0-D3(BJ)": 35.2, "r²SCAN-D4": 33.6}, {"member": "InCl3 + Si(CH3)3(N(CH3)2) → In(N(CH3)2)Cl2 + SiCl(CH3)3", "note": "Its own record has doubts.", "ωB97M-V": 22.6, "PW6B95-D3(BJ)": 24.5, "PBE0-D3(BJ)": 24.8, "r²SCAN-D4": 22.4}, {"member": "InCl3 + Si2Cl6 → In(SiCl3)Cl2 + SiCl4", "ωB97M-V": 131.8, "PW6B95-D3(BJ)": 122.7, "PBE0-D3(BJ)": 127.1, "r²SCAN-D4": 131.6}, {"member": "InCl3 + Si2H6 → In(SiH3)Cl2 + SiH3Cl", "ωB97M-V": 101.1, "PW6B95-D3(BJ)": 93.0, "PBE0-D3(BJ)": 91.7, "r²SCAN-D4": 93.0}, {"member": "InCl3 + Si2H6 → InHCl2 + SiH3SiH2Cl", "ωB97M-V": 65.9, "PW6B95-D3(BJ)": 61.3, "PBE0-D3(BJ)": 56.9, "r²SCAN-D4": 58.8}, {"member": "InCl3 + SiF4 → InCl2F + SiClF3", "note": "Its own record has doubts.", "ωB97M-V": 54.7, "PW6B95-D3(BJ)": 57.0, "PBE0-D3(BJ)": 58.9, "r²SCAN-D4": 51.6}, {"member": "InCl3 + SiH(CH3)3 → InHCl2 + SiCl(CH3)3", "ωB97M-V": 45.2, "PW6B95-D3(BJ)": 45.1, "PBE0-D3(BJ)": 39.8, "r²SCAN-D4": 39.7}, {"member": "InCl3 + SiH2Cl2 → In(SiHCl2)Cl2 + HCl", "ωB97M-V": 159.5, "PW6B95-D3(BJ)": 146.7, "PBE0-D3(BJ)": 130.0, "r²SCAN-D4": 127.7}, {"member": "InCl3 + SiH2Cl2 → InHCl2 + SiHCl3", "ωB97M-V": 69.1, "PW6B95-D3(BJ)": 63.2, "PBE0-D3(BJ)": 57.5, "r²SCAN-D4": 57.7}, {"member": "InCl3 + SiH2I2 → InCl2I + SiH2ClI", "ωB97M-V": 23.0, "PW6B95-D3(BJ)": 15.7, "PBE0-D3(BJ)": 13.4, "r²SCAN-D4": 16.9}, {"member": "InCl3 + SiH4 → In(SiH3)Cl2 + HCl", "ωB97M-V": 142.7, "PW6B95-D3(BJ)": 131.0, "PBE0-D3(BJ)": 114.2, "r²SCAN-D4": 111.1}, {"member": "InCl3 + SiHCl3 → In(SiCl3)Cl2 + HCl", "ωB97M-V": 155.1, "PW6B95-D3(BJ)": 142.5, "PBE0-D3(BJ)": 127.5, "r²SCAN-D4": 125.4}], "agreement": {"margin": 4.0, "all methods": {"on_each_member's_sign": {"agree": 19, "disagree": 0, "too_close_to_tell": 1}, "on_each_pair's_order": {"agree": 169, "disagree": 8, "too_close_to_tell": 13}}, "PW6B95-D3(BJ) against ωB97M-V": {"on_each_member's_sign": {"agree": 19, "disagree": 0, "too_close_to_tell": 1}, "on_each_pair's_order": {"agree": 178, "disagree": 1, "too_close_to_tell": 11}, "mean_difference": -3.81, "mean_absolute_difference_as_percent_of_the_mean_size": 9.0, "mean_absolute_difference_in_changes_between_members_as_percent_of_their_mean_size": 8.5}, "PBE0-D3(BJ) against ωB97M-V": {"on_each_member's_sign": {"agree": 20, "disagree": 0}, "on_each_pair's_order": {"agree": 170, "disagree": 7, "too_close_to_tell": 13}, "mean_difference": -10.2, "mean_absolute_difference_as_percent_of_the_mean_size": 18.0, "mean_absolute_difference_in_changes_between_members_as_percent_of_their_mean_size": 16.1}, "r²SCAN-D4 against ωB97M-V": {"on_each_member's_sign": {"agree": 20, "disagree": 0}, "on_each_pair's_order": {"agree": 171, "disagree": 8, "too_close_to_tell": 11}, "mean_difference": -12.3, "mean_absolute_difference_as_percent_of_the_mean_size": 19.3, "mean_absolute_difference_in_changes_between_members_as_percent_of_their_mean_size": 16.0}}}]}